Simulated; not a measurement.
{"reaction": "WH2Cp2 + SiH2I2 → WHCp2I + SiH3I", "what": "Exchange of ligands in the gas: H on W changes places with I on the Si of SiH2I2.", "abbreviations": {"Cp": "cyclopentadienyl, C5H5"}, "about": "One reaction of two uncharged molecules in the gas. The first is a precursor for atomic layer or chemical vapour deposition, a fragment of one or the product of its earlier exchanges, and the other a co-reactant, etchant, by-product or radical that it may meet. Such reactions run where doses overlap, and are only analogues of those on a surface. The reaction was listed by rule, so the same pair may react faster in another way, and its molecules may never have been made. Each is taken as a monomer, though some, such as BH3 and many of Al's, dimerise. Formulas show which atoms are joined, and no multiple bonds.", "method": {"program": "PySCF 2.15.1, in Gaussian basis sets with density fitting. Elements beyond Kr have scalar-relativistic core potentials, and lighter ones no relativity.", "search": "The learned potential OrbMol-v2 searched each molecule's shapes, conformers and spins. It sought the path from random guesses with the bonds half made, and by drawing the free molecules together, and followed each saddle down on both sides. Isomers of one complex are taken to interconvert freely.", "structures": "The lowest few forms of each molecule and the lowest path's saddles were relaxed in ωB97X-D3(BJ), in def2-TZVP with def2-SVP on C and H. So were that path's intermediates, and the reactants' complex and the deepest one where the potential binds them by over 34 kJ/mol, in one whole spin. That functional also gave the harmonic vibrations (by finite differences), the dipoles, the Mayer bond orders and the Hirshfeld charges, whose free atoms are spherical, spin-restricted Hartree–Fock ones.", "energies": "Single points on those structures in def2-TZVPD, with no counterpoise correction. ωB97M-V is the main method, and each molecule has the spin that is lowest in it. Open shells are unrestricted, and so is a singlet saddle, pair's complex or molecule with a partly filled d shell, where ωB97X-D3(BJ) finds that lower. Those states were tested for stability only in that functional, from which the others start. The d⁰ molecules of Cr, Ru and Os were tested too, unless a doubt says otherwise, but are taken as open shells only where all four functionals prefer that by 8 kJ/mol or more, since exact exchange favours it. Other singlet molecules are restricted and untested. r²SCAN has no exact exchange, and usually puts barriers too low. Spin–orbit coupling is left out, but for the levels of free O, OH and halogen atoms, which are from separate first-order PBE0 runs in our DFT code.", "thermal_terms": "Ideal gases at 1 bar, of rigid rotors with unscaled harmonic vibrations, each in one conformer. The entropy of modes under about 100 cm⁻¹ is damped by Grimme's formula. All the methods share these terms.", "rates": "Transition-state theory from the free reactants over each saddle, with Eckart's tunnelling. That is in series with their meeting, as hard spheres 5 Å across, and with the products' parting, by detailed balance with such a meeting (or for a single product, with its falling apart at kT/h). They're forward rates, in the limit of high pressure, with any complex in a steady state. An error of 10 kJ/mol changes one eightfold at 300 °C. The shared entropies' error can be tenfold too, and isn't in the spread."}, "known_errors": ["Against measurements on small molecules, ωB97M-V missed three of our five marks. Its reaction enthalpies are off by 7 kJ/mol on average (8%) in 27 cases with no transition metal, which passed, and by 20 (24%) in 14 with one, which missed. Its 16 rates of abstraction are off threefold on average, which passed. Its 12 other rates are off twentyfold, and their changes between like cases by 106%, which missed. The worst are its only two of transition metals: Ti(NMe2)4 with NH3 is ten million times too slow, for no known reason, and Fe(CO)4 with H2, which changes spin, 20,000 times too fast. Its 20 activation energies are off by 7 kJ/mol (42%), which missed. In that order CCSD(T), which lacks that Ti case, is off by 6%, 16%, elevenfold, eightfold and 21%. Four more cases have no calculated rate. Nearly all the rates are of silanes and germanes, and none is of Mo, W, Ru, Rh or Ir, nor of an exchange between centres, a silylation, an addition to an oxo or a transfer of O.", "In 47 random cases with a rate, most of them small, a separate search from other random starts gave one over ten times higher in 1 (2%), by 300,000 times, and over ten times lower in 2.", "DFT refines only the potential's lowest saddle for a stage, unless that fails. "], "molecules": {"WH2Cp2": {"spin": "singlet", "reacting_bonds": ["W–H 1.70 Å, order 0.90"], "charges_e": ["W +0.17"], "dipole_D": 1.55, "symmetry_number": 2}, "SiH2I2": {"spin": "singlet", "reacting_bonds": ["Si–I 2.41 Å, order 1.18"], "charges_e": ["Si +0.24"], "dipole_D": 0.84, "symmetry_number": 2}, "WHCp2I": {"spin": "singlet", "reacting_bonds": ["W–I 2.77 Å, order 0.82"], "charges_e": ["W +0.23"], "dipole_D": 5.59, "symmetry_number": 1}, "SiH3I": {"spin": "singlet", "reacting_bonds": ["Si–H 1.48 Å, order 0.95"], "charges_e": ["Si +0.28"], "dipole_D": 1.18, "symmetry_number": 3}}, "reaction_enthalpy_at_298_K_kJ_mol": {"ωB97M-V": -12.1, "PW6B95-D3(BJ)": -14.5, "PBE0-D3(BJ)": -8.8, "r²SCAN-D4": -3.9, "range": "10.6 kJ/mol, 108% of their mean size", "signs": "agree"}, "of_which_zero_point_kJ_mol": 1.1, "reaction_entropy_at_298_K_J_mol_K": -4.4, "ωB97M-V_reaction_free_energy_at_1_bar_kJ_mol": {"100 °C": -10.4, "200 °C": -9.7, "300 °C": -9.1, "400 °C": -8.3}, "paths": [{"whole_spin": "singlet", "tries": 232, "path": "The lowest found. A lower one may exist.", "stages": [{"saddle_between": "the reactants' complex and the products' complex, by descents in DFT", "imaginary_mode_cm-1": "242i", "enthalpy_over_the_free_reactants_at_298_K_kJ_mol": {"ωB97M-V": 103.4, "PW6B95-D3(BJ)": 89.2, "PBE0-D3(BJ)": 95.0, "r²SCAN-D4": 101.8, "range": "14.2 kJ/mol, 15% of their mean size", "signs": "agree"}, "of_which_zero_point_kJ_mol": 2.6, "entropy_at_298_K_J_mol_K": -166.3, "parting": ["W–H 2.20 Å, order 0.23", "Si–I 2.95 Å, order 0.43"], "forming": ["W–I 3.47 Å, order 0.43", "Si–H 1.49 Å, order 0.70"], "other_bonds_between_the_two": ["W–Si 3.54 Å, order 0.15"], "charge_on_the_first_reactants_atoms_e": 0.51, "structure_Å": "W 0.00 0.00 0.00; C 2.34 -0.02 0.18; H 2.82 -0.15 1.15; C 1.91 -1.09 -0.64; H 2.08 -2.15 -0.45; C 1.24 -0.50 -1.77; H 0.87 -1.04 -2.64; C 1.23 0.93 -1.60; H 0.86 1.67 -2.31; C 1.94 1.21 -0.38; H 2.12 2.20 0.05; C -1.58 -1.65 0.01; H -1.35 -2.69 0.22; C -1.53 -0.99 -1.27; H -1.31 -1.46 -2.22; C -1.90 0.39 -1.09; H -2.02 1.15 -1.86; C -2.23 0.56 0.30; H -2.57 1.48 0.77; C -2.03 -0.68 0.95; H -2.10 -0.86 2.02; H 0.12 0.77 2.06; H -0.19 1.61 0.41; I 0.85 3.33 3.43; Si 0.87 0.82 3.34; H 2.32 0.58 3.29; H 0.12 0.45 4.54; I 0.78 -2.06 2.69"}]}], "rates": {"°C": [100, 200, 300, 400], "log10_rate_constant_cm3_per_molecule_and_s": {"ωB97M-V": [-29.7, -26.6, -24.6, -23.2], "PW6B95-D3(BJ)": [-27.7, -25.1, -23.3, -22.1], "PBE0-D3(BJ)": [-28.6, -25.7, -23.9, -22.5], "r²SCAN-D4": [-29.5, -26.5, -24.5, -23.1], "range": [2.0, 1.5, 1.3, 1.1]}, "ωB97M-V_log10_chance_per_collision": [-20.0, -17.0, -15.0, -13.6], "ωB97M-V_limited_at_300_°C_by": "a saddle", "ωB97M-V_tunnelling_factor_at_the_highest_saddle": [1.0, 1.0, 1.0, 1.0]}, "doubts": ["Some of these results are doubtful; see the notes after them."], "notes_on_the_results": {"doubts": ["On the potential the singlet saddle's descent towards the reactants stops in a strained form, about 36 kJ/mol over them. The way between the two wasn't sought, so the barrier may be higher."]}, "run_times": ["search over shapes, conformers and spins, with the learned potential OrbMol-v2, 4 runs (5 to 23 atoms): 13 to 240 s each on 4 vCPUs (AMD EPYC, Intel Xeon).", "ωB97X-D3(BJ) relaxations and vibrations, and single points in four functionals, in PySCF, 2 runs (23 atoms): 2,770 to 6,625 s each on 8 vCPUs (AMD EPYC, Intel Xeon).", "ωB97X-D3(BJ) relaxations and vibrations, and single points in four functionals, in PySCF, 2 runs (5 atoms): 50 to 118 s each on 4 vCPUs (AMD EPYC).", "search for a reaction's path, with the learned potential OrbMol-v2, 2 runs (28 atoms): 1,882 to 2,087 s each on 16 vCPUs (AMD EPYC).", "ωB97X-D3(BJ) saddle search and vibrations, and single points in four functionals, in PySCF (28 atoms): 10,047 s on 16 vCPUs (Intel Xeon)."]}